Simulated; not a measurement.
{"reaction": "SiH2I2 + Zn(C2H5)2 → SiHI2CH2CH3 + ZnH(C2H5)", "what": "Exchange of ligands in the gas: H on Si changes places with C2H5 on the Zn of Zn(C2H5)2.", "about": "One reaction of two uncharged molecules in the gas. The first is a precursor for atomic layer or chemical vapour deposition, a fragment of one or the product of its earlier exchanges, and the other a co-reactant, etchant, by-product or radical that it may meet. Such reactions run where doses overlap, and are only analogues of those on a surface. The reaction was listed by rule, so the same pair may react faster in another way, and its molecules may never have been made. Each is taken as a monomer, though some, such as BH3 and many of Al's, dimerise. Formulas show which atoms are joined, and no multiple bonds.", "method": {"program": "PySCF 2.15.1, in Gaussian basis sets with density fitting. Elements beyond Kr have scalar-relativistic core potentials, and lighter ones no relativity.", "search": "The learned potential OrbMol-v2 searched each molecule's shapes, conformers and spins. It sought the path from random guesses with the bonds half made, and by drawing the free molecules together, and followed each saddle down on both sides. Isomers of one complex are taken to interconvert freely.", "structures": "The lowest few forms of each molecule and the lowest path's saddles were relaxed in ωB97X-D3(BJ), in def2-TZVP with def2-SVP on C and H. So were that path's intermediates, and the reactants' complex and the deepest one where the potential binds them by over 34 kJ/mol, in one whole spin. That functional also gave the harmonic vibrations (by finite differences), the dipoles, the Mayer bond orders and the Hirshfeld charges, whose free atoms are spherical, spin-restricted Hartree–Fock ones.", "energies": "Single points on those structures in def2-TZVPD, with no counterpoise correction. ωB97M-V is the main method, and each molecule has the spin that is lowest in it. Open shells are unrestricted, and so is a singlet saddle, pair's complex or molecule with a partly filled d shell, where ωB97X-D3(BJ) finds that lower. Those states were tested for stability only in that functional, from which the others start. The d⁰ molecules of Cr, Ru and Os were tested too, unless a doubt says otherwise, but are taken as open shells only where all four functionals prefer that by 8 kJ/mol or more, since exact exchange favours it. Other singlet molecules are restricted and untested. r²SCAN has no exact exchange, and usually puts barriers too low. Spin–orbit coupling is left out, but for the levels of free O, OH and halogen atoms, which are from separate first-order PBE0 runs in our DFT code.", "CCSD(T)": "On restricted Hartree–Fock orbitals with a frozen core, in def2-TZVPP, plus MP2's change on going to def2-QZVPP. It isn't extrapolated to a complete basis. Transition metals' outer s and p shells, and the d shells of Ga to Br and In to I, are correlated in these valence bases with no counterpoise correction, which overbinds their saddles and complexes (by up to 26 kJ/mol, or 39%, in a few tests in MP2).", "thermal_terms": "Ideal gases at 1 bar, of rigid rotors with unscaled harmonic vibrations, each in one conformer. The entropy of modes under about 100 cm⁻¹ is damped by Grimme's formula. All the methods share these terms.", "rates": "Transition-state theory from the free reactants over each saddle, with Eckart's tunnelling. That is in series with their meeting, as hard spheres 5 Å across, and with the products' parting, by detailed balance with such a meeting (or for a single product, with its falling apart at kT/h). They're forward rates, in the limit of high pressure, with any complex in a steady state. An error of 10 kJ/mol changes one eightfold at 300 °C. The shared entropies' error can be tenfold too, and isn't in the spread."}, "known_errors": ["Against measurements on small molecules, ωB97M-V missed three of our five marks. Its reaction enthalpies are off by 7 kJ/mol on average (8%) in 27 cases with no transition metal, which passed, and by 20 (24%) in 14 with one, which missed. Its 16 rates of abstraction are off threefold on average, which passed. Its 12 other rates are off twentyfold, and their changes between like cases by 106%, which missed. The worst are its only two of transition metals: Ti(NMe2)4 with NH3 is ten million times too slow, for no known reason, and Fe(CO)4 with H2, which changes spin, 20,000 times too fast. Its 20 activation energies are off by 7 kJ/mol (42%), which missed. In that order CCSD(T), which lacks that Ti case, is off by 6%, 16%, elevenfold, eightfold and 21%. Four more cases have no calculated rate. Nearly all the rates are of silanes and germanes, and none is of Mo, W, Ru, Rh or Ir, nor of an exchange between centres, a silylation, an addition to an oxo or a transfer of O.", "In 47 random cases with a rate, most of them small, a separate search from other random starts gave one over ten times higher in 1 (2%), by 300,000 times, and over ten times lower in 2.", "DFT refines only the potential's lowest saddle for a stage, unless that fails. "], "molecules": {"SiH2I2": {"spin": "singlet", "reacting_bonds": ["Si–H 1.48 Å, order 0.94"], "charges_e": ["Si +0.24"], "dipole_D": 0.84, "symmetry_number": 2}, "Zn(C2H5)2": {"spin": "singlet", "reacting_bonds": ["Zn–C 1.96 Å, order 0.97"], "charges_e": ["Zn +0.48"], "dipole_D": 0.13, "symmetry_number": 2}, "SiHI2CH2CH3": {"spin": "singlet", "reacting_bonds": ["Si–C 1.86 Å, order 1.11"], "charges_e": ["Si +0.27"], "dipole_D": 1.95, "symmetry_number": 1}, "ZnH(C2H5)": {"spin": "singlet", "reacting_bonds": ["Zn–H 1.54 Å, order 0.94"], "charges_e": ["Zn +0.41"], "dipole_D": 0.54, "symmetry_number": 1}}, "reaction_enthalpy_at_298_K_kJ_mol": {"ωB97M-V": -46.2, "PW6B95-D3(BJ)": -42.0, "PBE0-D3(BJ)": -44.1, "r²SCAN-D4": -41.3, "CCSD(T)": -34.9, "range": "11.3 kJ/mol, 27% of their mean size", "signs": "agree"}, "of_which_zero_point_kJ_mol": -0.9, "reaction_entropy_at_298_K_J_mol_K": -10.7, "ωB97M-V_reaction_free_energy_at_1_bar_kJ_mol": {"100 °C": -42.6, "200 °C": -42.1, "300 °C": -41.6, "400 °C": -41.3}, "paths": [{"whole_spin": "singlet", "tries": 176, "path": "The lowest found. A lower one may exist.", "stages": [{"imaginary_mode_cm-1": "130i", "enthalpy_over_the_free_reactants_at_298_K_kJ_mol": {"ωB97M-V": 113.5, "PW6B95-D3(BJ)": 101.0, "PBE0-D3(BJ)": 97.4, "r²SCAN-D4": 101.2, "range": "16.1 kJ/mol, 16% of their mean size", "signs": "agree"}, "of_which_zero_point_kJ_mol": 3.2, "entropy_at_298_K_J_mol_K": -179.3, "parting": ["Si–H 1.57 Å, order 0.59", "Zn–C 2.19 Å, order 0.40"], "forming": ["Si–C 2.18 Å, order 0.64", "Zn–H 1.81 Å, order 0.34"], "other_bonds_between_the_two": ["Si–Zn 2.46 Å, order 0.35"], "charge_on_the_first_reactants_atoms_e": -0.24, "structure_Å": "I 0.00 0.00 0.00; Si 1.82 -1.42 0.81; H 2.84 -2.21 -0.08; H 2.08 -1.65 2.25; I 3.58 0.44 0.66; Zn 2.52 -3.77 0.79; C 0.44 -3.11 0.78; H 0.57 -4.20 0.58; H -0.15 -2.81 -0.10; C -0.37 -3.02 2.08; H 0.20 -3.42 2.93; H -0.61 -1.97 2.32; H -1.32 -3.57 2.02; C 3.70 -5.25 1.28; H 3.70 -5.96 0.43; H 3.24 -5.78 2.12; C 5.14 -4.82 1.62; H 5.62 -4.31 0.77; H 5.76 -5.70 1.88; H 5.17 -4.13 2.48"}]}], "rates": {"°C": [100, 200, 300, 400], "log10_rate_constant_cm3_per_molecule_and_s": {"ωB97M-V": [-31.8, -28.3, -26.0, -24.4], "PW6B95-D3(BJ)": [-30.0, -26.9, -24.9, -23.4], "PBE0-D3(BJ)": [-29.5, -26.5, -24.6, -23.2], "r²SCAN-D4": [-30.0, -26.9, -24.9, -23.4], "range": [2.3, 1.8, 1.4, 1.2]}, "ωB97M-V_log10_chance_per_collision": [-22.1, -18.7, -16.5, -14.9], "ωB97M-V_limited_at_300_°C_by": "a saddle", "ωB97M-V_tunnelling_factor_at_the_highest_saddle": [1.0, 1.0, 1.0, 1.0]}, "run_times": ["search over shapes, conformers and spins, with the learned potential OrbMol-v2, 4 runs (5 to 15 atoms): 13 to 30 s each on 4 vCPUs (AMD EPYC).", "ωB97X-D3(BJ) relaxations and vibrations, and single points in four functionals, in PySCF, 2 runs (5 to 9 atoms): 118 to 127 s each on 4 vCPUs (AMD EPYC).", "ωB97X-D3(BJ) relaxations and vibrations, and single points in four functionals, in PySCF, 2 runs (11 to 15 atoms): 303 to 305 s each on 8 vCPUs (AMD EPYC).", "search for a reaction's path, with the learned potential OrbMol-v2, 2 runs (20 atoms): 574 to 652 s each on 16 vCPUs (AMD EPYC).", "ωB97X-D3(BJ) saddle search and vibrations, and single points in four functionals, in PySCF (20 atoms): 2,511 s on 8 vCPUs (AMD EPYC).", "CCSD(T) in a triple-zeta basis, and MP2 in that and a quadruple-zeta one, in PySCF, 2 runs (5 to 9 atoms): 122 to 245 s each on 8 vCPUs (AMD EPYC).", "CCSD(T) in a triple-zeta basis, and MP2 in that and a quadruple-zeta one, in PySCF, 2 runs (11 to 15 atoms): 962 to 1,568 s each on 16 vCPUs (AMD EPYC)."]}